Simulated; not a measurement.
{"formula": "Ba2SiN2", "space_group": "Cmce", "property": "plasma frequency and Fermi velocity", "method": {"name": "r²SCAN", "program": "The DFT code and BoltzTraP2 26.3.1", "known_error": "In our tests on 28 metals, its plasma frequencies missed the measured ones by 13% in the median and were mostly too high, most of all in the magnets Fe and FeSn, at 1.7 and 2.6 times the measured."}, "notes": ["BoltzTraP2 interpolated the bands from 11880 irreducible k-points. The sums over the Fermi surface are at 300 K, without spin–orbit coupling. The plasma frequency is Drude's, unscreened. All electrons are taken to have one mean free path λ, which isn't calculated. Correlations that make electrons heavier are left out."], "caution": "Some of these results are doubtful; see the notes after them.", "values": {"plasma_frequency_eV": 0.8, "rms_fermi_velocity_1e5_m_per_s": 2.85, "resistivity_times_mean_free_path_1e-16_ohm_m2": 244, "lowest_plasma_frequency_eV": 0.3, "highest_plasma_frequency_eV": 1.21, "resistivity_times_mean_free_path_along_best_axis_1e-16_ohm_m2": 116, "resistivity_times_mean_free_path_along_worst_axis_1e-16_ohm_m2": null}, "structure": {"cell": {"a": 5.867, "b": 11.624, "c": 12.768}, "sites": [["Ba", "8f", 0, 0.0541, 0.1421], ["Ba", "8f", 0, 0.1424, 0.5754], ["Si", "8f", 0, 0.2357, 0.3374], ["N", "8f", 0, 0.0904, 0.3623], ["N", "8f", 0, 0.1671, 0.9374]], "relaxed_in": "r²SCAN", "starting_structure": "a guess, made by putting other elements into a known structure and scaling its cell"}, "ground_state": {"method": "r²SCAN", "program": "dft", "energy_above_hull_meV_per_atom": 201, "magnetic_order": "none"}, "notes_on_the_results": {"notes": ["The plasma frequency is 1.21 eV along a, 0.61 along c and 0.30 along b, with a root mean square of 0.80. On their own k-mesh, these sums have 0.066 states per eV and atom at the Fermi level.", "The resistivity times λ is 116 × 10⁻¹⁶ Ω m² along a, 356 along c and 1200 along b, with a harmonic mean of 244. A product of over 999 isn't given as a value, since it is only rough, and the k-mesh's noise can make it far too low.", "In this method it has few carriers, whose number rests on a slight overlap of the bands, so these figures are only rough.", "The remaining notes are on the crystal's structure and ground state.", "The ground state's bands, in r²SCAN, touch or overlap only slightly, and that functional can close a real gap."]}, "run_times": {"this_property": ["r²SCAN single point with band energies, 23 runs (20 atoms, 147 k-points): from 17 s (bands at 40 k-points) to 2.5 min (bands at 1,485 k-points) on 16 vCPUs (AMD EPYC), summing to 29 min.", "BoltzTraP2, band interpolation and Boltzmann transport, 5 runs (20 atoms, 4 bands): from 2 s (40 irreducible k-points) to 11 s (1,542 irreducible k-points) on 4 vCPUs (Intel Xeon), summing to 20 s.", "BoltzTraP2, band interpolation and Boltzmann transport, 2 runs (20 atoms, 4 bands): 80 s (4,338 irreducible k-points) and 6.7 min (11,880 irreducible k-points) on 32 vCPUs (AMD EPYC).", "Together these used 12 vCPU-hours."]}}